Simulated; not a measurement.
{"material": "P6₃/mmc Ti₃Al(0001) on P6₃/m Si₃N₄(10-10)", "family": "metals on semiconductors and insulators", "design": {"substrate": "Si3N4", "film": "Ti3Al", "fit": 1}, "method": "One abrupt interface between two stoichiometric slabs in vacuum, at 0 K, with the film strained to the substrate. Indices are on the axes of each space group's standard setting. Each crystal was relaxed beforehand in r²SCAN+rVV10 in VASP. The learned potential PET-MAD ranked its faces and endings, and with D3 chose the arrangement, and but for magnetic metals and some other magnets set the film's thinning and inner displacements and each slab's far face, which DFT holds as they are. r²SCAN+rVV10 in our DFT code (PAW, 480 eV, dipole correction) relaxed up to 6 Å on each side of the interface, and the same atoms of each slab alone, for up to three pairs of endings. The values are those of the pair with the highest work of separation less the cost of its two cuts, which is the potential's less what the bare slabs gain in DFT. Band edges are those of the unstrained bulk crystals in HSE06, plus any spin–orbit shift from r²SCAN in VASP, lined up by the atoms' potentials in each slab's middle, and followed to the interface along any field there.", "check_against_measurements": {"summary": "The barriers were compared with published measurements on 249 pairs, whatever face was measured and with a pair's two barriers related by its measured gap, and were 0.45 eV off for electrons and 0.53 for holes (root mean square), with the largest misses on wide gaps. Their differences between two substrates under one metal beat predicting none, though for electrons only narrowly without the gaps of over 5 eV, but those between two metals on one substrate didn't: they were 0.44 eV off against 0.38, though 70% of those measured at 0.2 eV or more had the right sign. The works were compared with those of 62 pairs, mostly from liquid drops on ceramics or glass and then raised by 28% (the median by which the solid metals' calculated surface energies exceed their liquids' measured surface tensions), and were 0.76 J/m² too high on average, most of all on nitrides, SiC and diamond, and their differences were worse than predicting none (1.04 against 0.54 J/m²). The dipole is unchecked. Where two metals' barriers were calculated to differ by 0.65 eV or more, the measured difference was typically a third of that, so a ranking of metals is the calculation's, and may not hold in real contacts. The 25 electron barriers that were calculated at 0.6 eV or less, with 1.5 eV or more for holes, were 0.5 eV too low on average. About a fifth of the library was added after this comparison: most of its magnets, ordered alloys and semimetals, every crystal of over 24 atoms, and those with Pr, Nd or a noble gas. Eleven electron barriers with those metals, seven of them Cr's, were then 0.77 eV off, or 0.43 without Cr on BN, which was 2.2 eV too low. Three more were stopped unfinished.", "properties": {"electron barrier": {"bar": "missed, with an error in a change of substrate of 0.63 eV, against a bar of 0.40 and 1.31 for predicting no change", "least_change_taken_as_resolved": "0.65 eV"}, "hole barrier": {"bar": "missed, with an error in a change of substrate of 0.80 eV, against a bar of 0.40 and 1.71 for predicting no change", "least_change_taken_as_resolved": "0.8 eV"}}, "failed": {"a barrier's change between two metals on one substrate": "an error of 0.44 eV, against a bar of 0.40 and 0.38 for predicting no change", "work of separation": "an error in a change of 1.04 J/m², against a bar of 0.45 and 0.54 for predicting no change"}}, "known_limit": "Against measurements of liquid metals on crystals with a gap, this method's works of separation did worse than predicting no change. They are those of ideal, clean faces, and can be many times the measured ones, above all on diamond, SiC and nitrides.", "warnings": ["Nothing tests how far the two crystals would react in time, or whether this interface could be grown. Other faces, endings or oxygen contents can give very different values."], "caution": "Some of these results are doubtful; see the notes after them.", "substrate": {"formula": "Si3N4", "space_group": "P6_3/m", "lattice_lengths_A": [7.597, 7.597, 2.903], "face": "(10-10)", "cells_in_the_ending": 1, "outer_planes_before_relaxing": "Si, N₃ at 0.6 Å, Si at 1.1 Å, Si at 1.5 Å", "on_the_relaxed_bare_face": "each element's outermost atom lies at a depth of 0.0 Å for N and 0.1 Å for Si", "hse06_gap_eV": 5.79, "r2scan_rvv10_gap_without_spin_orbit_coupling_eV": 4.97, "spin_orbit_coupling_included": false, "bare_ionisation_energy_eV": 7.53, "bare_electron_affinity_eV": 1.74}, "film": {"formula": "Ti3Al", "space_group": "P6_3/mmc", "lattice_lengths_A": [5.74, 5.74, 4.624], "face": "(0001)", "cells_in_the_ending": 1, "outer_planes_before_relaxing": "Ti₃Al, Ti₃Al at 2.3 Å", "on_the_relaxed_bare_face": "each element's outermost atom lies at a depth of 0.0 Å for Al and 0.1 Å for Ti", "note": "The lattice lengths are the unstrained crystal's, and the bare levels the strained film's.", "bare_work_function_eV": 4.32}, "fit": "3 cells of Ti₃Al(0001) on 4 of Si₃N₄(10-10), with [11-20] along [0001], in 88.2 Å² and 228 atoms; the film is strained by +1.9% and +1.1% in the plane and −0.7% along its normal", "values": {"electron_barrier_eV": 2.93, "hole_barrier_eV": 2.86, "work_of_separation_J_per_m2": 3.64, "shortest_distance_across_A": 2.01, "interface_dipole_eV": -0.35}, "standard_errors": {}, "definitions": {"electron_barrier_eV": "The substrate's conduction edge less the Fermi level.", "hole_barrier_eV": "The Fermi level less the substrate's valence edge.", "work_of_separation_J_per_m2": "The energy to part the interface into two relaxed slabs, with the film still strained.", "shortest_distance_across_A": "The shortest distance between an atom of the substrate and one of the film.", "interface_dipole_eV": "How far joining raises the film's levels against the substrate's, from where a common vacuum level puts them."}, "search": ["the learned potential PET-MAD, with D3's dispersion, relaxed 32 placings, and has a work of separation of 3.78 J/m² for this one", "Si₃N₄ ends, before relaxing and in one cell of its face, in Si, N₃ at 0.6 Å, Si at 1.1 Å, Si at 1.5 Å", "Ti₃Al ends, before relaxing and in one cell of its face, in Ti₃Al, Ti₃Al at 2.3 Å"], "other_endings": [], "bonding": "shortest distance across 2.01 Å (Al–N, the film's atom first); contacts within 1.17 times their covalent radii and 0.7 Å of both atoms' shortest: Al–N 1.1 per nm² at 2.01 Å, Ti–N 13.6 per nm² at 2.04–2.61 Å, Ti–Si 10.2 per nm² at 2.48–2.70 Å, Al–Si 2.3 per nm² at 2.53–2.56 Å", "structure": {"cell_A": [[-5.805, 0.0, 0.0], [-2.903, -15.194, 0.0], [0.0, 0.0, 43.2]], "symbols": "Si N N N Si Si N N Si Si N N N Si Si N N N Si Si N N Si Si N N N Si Si N N N Si Si N N Si Si N N N Si Si N N N Si Si N N Si Si N N N Si Si N N N Si Si N N Si Si N N N Si Si N N N Si Si N N Si Si N N N Si Si N N N Si Si N N Si Si N N N Si Si N N N Si Si N N Si Si N N N Si Si N N N Si Si N N Si Si N N N Si Si N N N Si Si N N Si Si N N N Si Si N N N Si Si N N Si Si N N N Si Si N N N Si Si N N Si Si N N N Si Ti Ti Ti Al Ti Ti Ti Al Ti Ti Ti Al Ti Ti Ti Al Ti Ti Ti Al Ti Ti Ti Al Ti Ti Ti Al Ti Ti Ti Al Ti Ti Ti Al Ti Ti Ti Al Ti Ti Ti Al Ti Ti Ti Al Ti Ti Ti Al Ti Ti Ti Al Ti Ti Ti Al", "substrate_atoms": 168, "positions_from_the_learned_potential_A": [[-5.08, -0.23, 7.33], [-3.63, -3.8, 7.15], [-3.63, -1.03, 7.27], [-5.08, -6.21, 7.45], [-3.63, -5.27, 7.86], [-3.63, -2.59, 8.23], [-5.08, -2.32, 9.18], [-3.63, -5.25, 9.61], [-5.08, -5.19, 10.56], [-5.08, -2.2, 10.92], [-3.63, -1.36, 11.36], [-5.08, -6.58, 11.58], [-5.08, -3.79, 11.58], [-3.63, -7.38, 12.07], [-5.08, -4.01, 13.3], [-3.63, -0.0, 13.78], [-3.63, -4.82, 13.8], [-5.08, -2.43, 14.0], [-3.63, -1.59, 14.45], [-3.63, -6.22, 14.83], [-5.08, -6.19, 15.77], [-3.63, -1.41, 16.18], [-5.08, -1.38, 17.13], [-5.08, -6.0, 17.5], [-3.63, -5.17, 17.95], [-5.08, -2.78, 18.15], [-5.08, -7.6, 18.17], [-3.63, -3.58, 18.65], [-5.08, -0.22, 19.88], [-3.64, -3.78, 20.36], [-3.63, -1.01, 20.42], [-5.06, -6.22, 20.56], [-3.61, -5.38, 20.98], [-3.65, -2.42, 21.42], [-5.11, -2.4, 22.39], [-3.59, -5.15, 22.7], [-5.03, -5.25, 23.63], [-5.12, -2.47, 24.11], [-3.67, -1.69, 24.64], [-5.0, -6.79, 24.43], [-5.04, -4.03, 24.84], [-3.51, -7.53, 24.95], [-2.18, -0.23, 7.33], [-6.53, -3.8, 7.15], [-0.73, -1.03, 7.27], [-2.18, -6.21, 7.45], [-6.53, -5.27, 7.86], [-0.73, -2.59, 8.23], [-2.18, -2.32, 9.18], [-6.53, -5.25, 9.61], [-2.18, -5.19, 10.56], [-2.18, -2.2, 10.92], [-0.73, -1.36, 11.36], [-2.18, -6.58, 11.58], [-2.18, -3.79, 11.58], [-6.53, -7.38, 12.07], [-2.18, -4.01, 13.3], [-0.73, -0.0, 13.78], [-6.53, -4.82, 13.8], [-2.18, -2.43, 14.0], [-0.73, -1.59, 14.45], [-6.53, -6.22, 14.83], [-2.18, -6.19, 15.77], [-0.73, -1.41, 16.18], [-2.18, -1.38, 17.13], [-2.18, -6.0, 17.5], [-6.53, -5.17, 17.95], [-2.18, -2.78, 18.15], [-2.18, -7.6, 18.17], [-0.73, -3.58, 18.65], [-2.18, -0.22, 19.88], [-0.73, -3.78, 20.36], [-0.73, -1.01, 20.42], [-2.16, -6.22, 20.57], [-6.5, -5.38, 20.98], [-0.74, -2.42, 21.41], [-2.2, -2.41, 22.38], [-6.47, -5.15, 22.7], [-2.12, -5.3, 23.59], [-2.22, -2.51, 24.1], [-0.8, -1.71, 24.7], [-2.09, -6.92, 24.16], [-2.14, -4.09, 24.83], [-6.48, -7.51, 24.98], [-5.08, -7.83, 7.33], [-3.63, -11.4, 7.15], [-3.63, -8.63, 7.27], [-5.08, -13.8, 7.45], [-3.63, -12.86, 7.86], [-3.63, -10.19, 8.23], [-5.08, -9.92, 9.18], [-3.63, -12.85, 9.61], [-5.08, -12.78, 10.56], [-5.08, -9.79, 10.92], [-3.63, -8.96, 11.36], [-5.08, -14.18, 11.58], [-5.08, -11.39, 11.58], [-3.63, -14.98, 12.07], [-5.08, -11.61, 13.3], [-3.63, -7.6, 13.78], [-3.63, -12.42, 13.8], [-5.08, -10.03, 14.0], [-3.63, -9.19, 14.45], [-3.63, -13.82, 14.83], [-5.08, -13.79, 15.77], [-3.63, -9.0, 16.18], [-5.08, -8.97, 17.13], [-5.08, -13.6, 17.5], [-3.63, -12.77, 17.95], [-5.08, -10.37, 18.15], [-5.08, -15.19, 18.17], [-3.63, -11.18, 18.65], [-5.08, -7.81, 19.88], [-3.62, -11.38, 20.37], [-3.63, -8.61, 20.42], [-5.1, -13.82, 20.56], [-3.65, -12.98, 21.0], [-3.61, -10.02, 21.43], [-5.05, -10.02, 22.42], [-3.69, -12.81, 22.72], [-5.14, -12.86, 23.66], [-5.02, -10.07, 24.16], [-3.56, -9.27, 24.69], [-5.21, -14.41, 24.44], [-5.09, -11.64, 24.89], [-3.77, -15.16, 25.02], [-2.18, -7.83, 7.33], [-6.53, -11.4, 7.15], [-6.53, -8.63, 7.27], [-7.98, -13.8, 7.45], [-6.53, -12.86, 7.86], [-6.53, -10.19, 8.23], [-2.18, -9.92, 9.18], [-6.53, -12.85, 9.61], [-7.98, -12.78, 10.56], [-2.18, -9.79, 10.92], [-6.53, -8.96, 11.36], [-7.98, -14.18, 11.58], [-2.18, -11.39, 11.58], [-6.53, -14.98, 12.07], [-7.98, -11.61, 13.3], [-6.53, -7.6, 13.78], [-6.53, -12.42, 13.8], [-2.18, -10.03, 14.0], [-6.53, -9.19, 14.45], [-6.53, -13.82, 14.83], [-7.98, -13.79, 15.77], [-6.53, -9.0, 16.18], [-2.18, -8.97, 17.13], [-7.98, -13.6, 17.5], [-6.53, -12.77, 17.95], [-2.18, -10.37, 18.15], [-7.98, -15.19, 18.17], [-6.53, -11.18, 18.65], [-2.18, -7.81, 19.88], [-6.52, -11.38, 20.37], [-6.52, -8.61, 20.42], [-8.0, -13.82, 20.57], [-6.55, -12.98, 20.99], [-6.51, -10.02, 21.43], [-2.15, -10.0, 22.39], [-6.58, -12.8, 22.72], [-8.04, -12.88, 23.63], [-2.12, -10.06, 24.11], [-6.46, -9.26, 24.71], [-8.11, -14.42, 24.46], [-7.96, -11.63, 24.78], [-6.65, -15.17, 25.05], [-5.98, -14.09, 35.95], [-7.33, -11.73, 35.94], [-2.89, -14.09, 35.94], [-4.43, -11.61, 36.05], [-5.86, -10.76, 33.74], [-4.42, -13.25, 33.74], [-2.99, -10.76, 33.74], [-7.33, -13.29, 33.68], [-5.9, -14.12, 31.42], [-7.33, -11.65, 31.42], [-2.95, -14.12, 31.42], [-4.43, -11.6, 31.42], [-5.62, -10.82, 28.99], [-4.18, -13.19, 29.11], [-2.71, -10.79, 28.94], [-7.11, -13.25, 29.12], [-5.35, -14.23, 26.98], [-6.93, -11.7, 26.52], [-8.21, -14.16, 26.9], [-4.09, -11.7, 26.64], [-3.07, -9.02, 35.95], [-4.43, -6.66, 35.94], [-5.79, -9.02, 35.94], [-1.53, -6.54, 36.05], [-2.96, -5.7, 33.74], [-7.33, -8.18, 33.74], [-5.89, -5.7, 33.74], [-4.43, -8.23, 33.68], [-3.0, -9.05, 31.42], [-4.43, -6.59, 31.42], [-5.86, -9.06, 31.42], [-1.52, -6.53, 31.42], [-3.1, -5.69, 29.15], [-1.61, -8.15, 29.24], [-6.01, -5.67, 29.14], [-4.53, -8.2, 29.18], [-3.26, -8.98, 26.99], [-4.84, -6.57, 26.87], [-6.22, -9.03, 27.03], [-1.87, -6.57, 27.04], [-5.98, -3.96, 35.95], [-1.53, -1.6, 35.94], [-2.89, -3.96, 35.94], [-4.43, -1.48, 36.05], [-5.86, -0.63, 33.74], [-4.42, -3.12, 33.74], [-2.99, -0.63, 33.74], [-1.52, -3.16, 33.68], [-5.9, -3.99, 31.42], [-1.52, -1.52, 31.42], [-2.95, -3.99, 31.42], [-4.43, -1.47, 31.42], [-5.84, -0.54, 29.22], [-4.63, -3.16, 29.0], [-2.94, -0.59, 29.25], [-1.67, -3.22, 29.04], [-6.4, -4.09, 26.44], [-1.2, -1.49, 27.04], [-3.44, -4.09, 26.5], [-4.17, -1.41, 27.11]], "relaxed_positions_A": [[-5.08, -0.23, 7.33], [-3.63, -3.8, 7.15], [-3.63, -1.03, 7.27], [-5.08, -6.21, 7.45], [-3.63, -5.27, 7.86], [-3.63, -2.59, 8.23], [-5.08, -2.32, 9.18], [-3.63, -5.25, 9.61], [-5.08, -5.19, 10.56], [-5.08, -2.2, 10.92], [-3.63, -1.36, 11.36], [-5.08, -6.58, 11.58], [-5.08, -3.79, 11.58], [-3.63, -7.38, 12.07], [-5.08, -4.01, 13.3], [-3.63, 0.0, 13.78], [-3.63, -4.82, 13.8], [-5.08, -2.43, 14.0], [-3.63, -1.59, 14.45], [-3.63, -6.22, 14.83], [-5.08, -6.19, 15.77], [-3.63, -1.41, 16.18], [-5.08, -1.38, 17.13], [-5.08, -6.0, 17.5], [-3.63, -5.17, 17.95], [-5.08, -2.78, 18.15], [-5.08, -7.6, 18.17], [-3.63, -3.58, 18.65], [-5.08, -0.22, 19.88], [-3.64, -3.78, 20.35], [-3.63, -1.02, 20.41], [-5.06, -6.21, 20.54], [-3.61, -5.38, 20.99], [-3.65, -2.42, 21.43], [-5.11, -2.41, 22.39], [-3.58, -5.15, 22.69], [-5.02, -5.24, 23.63], [-5.13, -2.46, 24.12], [-3.68, -1.67, 24.61], [-4.98, -6.78, 24.4], [-5.02, -4.02, 24.84], [-3.51, -7.51, 24.99], [-2.18, -0.23, 7.33], [-6.53, -3.8, 7.15], [-0.73, -1.03, 7.27], [-2.18, -6.21, 7.45], [-6.53, -5.27, 7.86], [-0.73, -2.59, 8.23], [-2.18, -2.32, 9.18], [-6.53, -5.25, 9.61], [-2.18, -5.19, 10.56], [-2.18, -2.2, 10.92], [-0.73, -1.36, 11.36], [-2.18, -6.58, 11.58], [-2.18, -3.79, 11.58], [-6.53, -7.38, 12.07], [-2.18, -4.01, 13.3], [-0.73, 0.0, 13.78], [-6.53, -4.82, 13.8], [-2.18, -2.43, 14.0], [-0.73, -1.59, 14.45], [-6.53, -6.22, 14.83], [-2.18, -6.19, 15.77], [-0.73, -1.41, 16.18], [-2.18, -1.38, 17.13], [-2.18, -6.0, 17.5], [-6.53, -5.17, 17.95], [-2.18, -2.78, 18.15], [-2.18, -7.6, 18.17], [-0.73, -3.58, 18.65], [-2.18, -0.22, 19.88], [-0.73, -3.78, 20.35], [-0.73, -1.02, 20.4], [-2.15, -6.21, 20.55], [-6.5, -5.38, 20.99], [-0.75, -2.43, 21.42], [-2.2, -2.42, 22.38], [-6.47, -5.15, 22.69], [-2.12, -5.3, 23.6], [-2.23, -2.49, 24.12], [-0.8, -1.7, 24.7], [-2.08, -6.91, 24.2], [-2.13, -4.08, 24.83], [-6.46, -7.5, 25.05], [-5.08, -7.83, 7.33], [-3.63, -11.4, 7.15], [-3.63, -8.63, 7.27], [-5.08, -13.8, 7.45], [-3.63, -12.86, 7.86], [-3.63, -10.19, 8.23], [-5.08, -9.92, 9.18], [-3.63, -12.85, 9.61], [-5.08, -12.78, 10.56], [-5.08, -9.79, 10.92], [-3.63, -8.96, 11.36], [-5.08, -14.18, 11.58], [-5.08, -11.39, 11.58], [-3.63, -14.98, 12.07], [-5.08, -11.61, 13.3], [-3.63, -7.6, 13.78], [-3.63, -12.42, 13.8], [-5.08, -10.03, 14.0], [-3.63, -9.19, 14.45], [-3.63, -13.82, 14.83], [-5.08, -13.79, 15.77], [-3.63, -9.0, 16.18], [-5.08, -8.97, 17.13], [-5.08, -13.6, 17.5], [-3.63, -12.77, 17.95], [-5.08, -10.37, 18.15], [-5.08, -15.19, 18.17], [-3.63, -11.18, 18.65], [-5.08, -7.81, 19.88], [-3.62, -11.38, 20.37], [-3.63, -8.61, 20.41], [-5.1, -13.81, 20.54], [-3.65, -12.98, 21.01], [-3.61, -10.02, 21.45], [-5.06, -10.01, 22.43], [-3.69, -12.81, 22.72], [-5.14, -12.87, 23.68], [-5.02, -10.07, 24.19], [-3.56, -9.26, 24.71], [-5.21, -14.41, 24.45], [-5.08, -11.64, 24.9], [-3.79, -15.16, 25.11], [-2.18, -7.83, 7.33], [-6.53, -11.4, 7.15], [-6.53, -8.63, 7.27], [-7.98, -13.8, 7.45], [-6.53, -12.86, 7.86], [-6.53, -10.19, 8.23], [-2.18, -9.92, 9.18], [-6.53, -12.85, 9.61], [-7.98, -12.78, 10.56], [-2.18, -9.79, 10.92], [-6.53, -8.96, 11.36], [-7.98, -14.18, 11.58], [-2.18, -11.39, 11.58], [-6.53, -14.98, 12.07], [-7.98, -11.61, 13.3], [-6.53, -7.6, 13.78], [-6.53, -12.42, 13.8], [-2.18, -10.03, 14.0], [-6.53, -9.19, 14.45], [-6.53, -13.82, 14.83], [-7.98, -13.79, 15.77], [-6.53, -9.0, 16.18], [-2.18, -8.97, 17.13], [-7.98, -13.6, 17.5], [-6.53, -12.77, 17.95], [-2.18, -10.37, 18.15], [-7.98, -15.19, 18.17], [-6.53, -11.18, 18.65], [-2.18, -7.81, 19.88], [-6.52, -11.38, 20.37], [-6.52, -8.62, 20.41], [-8.0, -13.81, 20.55], [-6.55, -12.98, 21.01], [-6.51, -10.02, 21.44], [-2.15, -9.99, 22.4], [-6.58, -12.81, 22.72], [-8.04, -12.89, 23.65], [-2.12, -10.06, 24.14], [-6.47, -9.26, 24.74], [-8.13, -14.42, 24.47], [-7.95, -11.63, 24.78], [-6.66, -15.17, 25.1], [-6.0, -14.06, 36.0], [-7.36, -11.7, 35.99], [-2.91, -14.06, 35.99], [-4.46, -11.58, 36.1], [-5.88, -10.73, 33.79], [-4.45, -13.22, 33.79], [-3.02, -10.73, 33.79], [-7.35, -13.26, 33.73], [-5.92, -14.09, 31.47], [-7.35, -11.62, 31.47], [-2.98, -14.09, 31.47], [-4.45, -11.57, 31.47], [-5.64, -10.79, 29.02], [-4.16, -13.13, 29.1], [-2.69, -10.76, 28.95], [-7.11, -13.2, 29.18], [-5.42, -14.25, 27.04], [-6.95, -11.72, 26.55], [-8.22, -14.16, 26.96], [-4.12, -11.71, 26.66], [-3.1, -8.99, 36.0], [-4.45, -6.63, 35.99], [-5.82, -8.99, 35.99], [-1.55, -6.51, 36.1], [-2.98, -5.67, 33.79], [-7.35, -8.15, 33.79], [-5.92, -5.67, 33.79], [-4.45, -8.2, 33.73], [-3.02, -9.02, 31.47], [-4.45, -6.56, 31.47], [-5.88, -9.03, 31.47], [-1.55, -6.5, 31.47], [-3.16, -5.65, 29.2], [-1.66, -8.13, 29.27], [-6.09, -5.62, 29.16], [-4.57, -8.17, 29.25], [-3.36, -8.96, 27.01], [-4.86, -6.58, 26.94], [-6.24, -9.0, 27.08], [-1.9, -6.58, 27.08], [-6.0, -3.93, 36.0], [-1.55, -1.57, 35.99], [-2.91, -3.93, 35.99], [-4.46, -1.45, 36.1], [-5.88, -0.6, 33.79], [-4.45, -3.09, 33.79], [-3.02, -0.6, 33.79], [-1.55, -3.13, 33.73], [-5.92, -3.96, 31.47], [-1.55, -1.49, 31.47], [-2.98, -3.96, 31.47], [-4.45, -1.44, 31.47], [-5.84, -0.47, 29.28], [-4.68, -3.12, 29.05], [-2.93, -0.56, 29.3], [-1.71, -3.18, 29.1], [-6.41, -4.11, 26.44], [-1.15, -1.47, 27.08], [-3.39, -4.01, 26.56], [-4.17, -1.37, 27.16]], "largest_force_eV_per_A": 0.029}, "notes_on_the_results": {"warnings": ["Alone, the slab of Si₃N₄ has states deep in its gap, as a face that isn't fully reconstructed does. Its bare levels, the dipole and the work may therefore be far from a real surface's, and so may the line-up where the crystals hardly bond."]}, "run_times": ["structure search with the learned potential PET-MAD and D3 (228 atoms): 769 s on 16 vCPUs (AMD EPYC).", "r²SCAN+rVV10 potentials and edges of a bulk crystal in our DFT code (14 atoms): 7 s on 16 vCPUs (AMD EPYC).", "HSE06 band edges of a bulk crystal in our DFT code (14 atoms): 12 s on 16 vCPUs (AMD EPYC).", "r²SCAN+rVV10 relaxation of a slab in our DFT code, 3 runs (60 to 228 atoms): 212 to 851 s each on 16 vCPUs (AMD EPYC, Intel Xeon).", "r²SCAN+rVV10 single point of a slab in our DFT code, 3 runs (60 to 228 atoms): 43 to 558 s each on 16 vCPUs (AMD EPYC)."]}